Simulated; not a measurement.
{"material": "P-3m1 Sb₂Te(0001) on P6₃mc CdS(11-20)", "family": "metals on semiconductors and insulators", "design": {"substrate": "CdS", "film": "Sb2Te", "fit": 1}, "method": "One abrupt interface between two stoichiometric slabs in vacuum, at 0 K, with the film strained to the substrate. Indices are on the axes of each space group's standard setting. Each crystal was relaxed beforehand in r²SCAN+rVV10 in VASP. The learned potential PET-MAD ranked its faces and endings, and with D3 chose the arrangement, and but for magnetic metals and some other magnets set the film's thinning and inner displacements and each slab's far face, which DFT holds as they are. r²SCAN+rVV10 in our DFT code (PAW, 480 eV, dipole correction) relaxed up to 6 Å on each side of the interface, and the same atoms of each slab alone, for up to three pairs of endings. The values are those of the pair with the highest work of separation less the cost of its two cuts, which is the potential's less what the bare slabs gain in DFT. Band edges are those of the unstrained bulk crystals in HSE06, plus any spin–orbit shift from r²SCAN in VASP, lined up by the atoms' potentials in each slab's middle, and followed to the interface along any field there.", "check_against_measurements": {"summary": "The barriers were compared with published measurements on 249 pairs, whatever face was measured and with a pair's two barriers related by its measured gap, and were 0.45 eV off for electrons and 0.53 for holes (root mean square), with the largest misses on wide gaps. Their differences between two substrates under one metal beat predicting none, though for electrons only narrowly without the gaps of over 5 eV, but those between two metals on one substrate didn't: they were 0.44 eV off against 0.38, though 70% of those measured at 0.2 eV or more had the right sign. The works were compared with those of 62 pairs, mostly from liquid drops on ceramics or glass and then raised by 28% (the median by which the solid metals' calculated surface energies exceed their liquids' measured surface tensions), and were 0.76 J/m² too high on average, most of all on nitrides, SiC and diamond, and their differences were worse than predicting none (1.04 against 0.54 J/m²). The dipole is unchecked. Where two metals' barriers were calculated to differ by 0.65 eV or more, the measured difference was typically a third of that, so a ranking of metals is the calculation's, and may not hold in real contacts. The 25 electron barriers that were calculated at 0.6 eV or less, with 1.5 eV or more for holes, were 0.5 eV too low on average. About a fifth of the library was added after this comparison: most of its magnets, ordered alloys and semimetals, every crystal of over 24 atoms, and those with Pr, Nd or a noble gas. Eleven electron barriers with those metals, seven of them Cr's, were then 0.77 eV off, or 0.43 without Cr on BN, which was 2.2 eV too low. Three more were stopped unfinished.", "properties": {"electron barrier": {"bar": "missed, with an error in a change of substrate of 0.63 eV, against a bar of 0.40 and 1.31 for predicting no change", "least_change_taken_as_resolved": "0.65 eV"}, "hole barrier": {"bar": "missed, with an error in a change of substrate of 0.80 eV, against a bar of 0.40 and 1.71 for predicting no change", "least_change_taken_as_resolved": "0.8 eV"}}, "failed": {"a barrier's change between two metals on one substrate": "an error of 0.44 eV, against a bar of 0.40 and 0.38 for predicting no change", "work of separation": "an error in a change of 1.04 J/m², against a bar of 0.45 and 0.54 for predicting no change"}}, "known_limit": "Against measurements of liquid metals on crystals with a gap, this method's works of separation did worse than predicting no change. They are those of ideal, clean faces, and can be many times the measured ones, above all on diamond, SiC and nitrides.", "warnings": ["Nothing tests how far the two crystals would react in time, or whether this interface could be grown. Other faces, endings or oxygen contents can give very different values."], "caution": "Some of these results are doubtful; see the notes after them.", "substrate": {"formula": "CdS", "space_group": "P6_3mc", "lattice_lengths_A": [4.149, 4.149, 6.761], "face": "(11-20)", "cells_in_the_ending": 1, "outer_planes_before_relaxing": "Cd₂S₂, Cd₂S₂ at 2.1 Å", "on_the_relaxed_bare_face": "each element's outermost atom lies at a depth of 0.0 Å for S and 0.6 Å for Cd", "hse06_gap_eV": 2.19, "r2scan_rvv10_gap_without_spin_orbit_coupling_eV": 1.59, "spin_orbit_coupling_included": true, "bare_ionisation_energy_eV": 6.67, "bare_electron_affinity_eV": 4.48}, "film": {"formula": "Sb2Te", "space_group": "P-3m1", "lattice_lengths_A": [4.316, 4.316, 17.768], "face": "(0001)", "cells_in_the_ending": 1, "outer_planes_before_relaxing": "Sb, Sb at 1.5 Å", "on_the_relaxed_bare_face": "each element's outermost atom lies at a depth of 0.0 Å for Sb and 7.9 Å for Te", "note": "The lattice lengths are the unstrained crystal's, and the bare levels the strained film's.", "bare_work_function_eV": 4.43}, "fit": "6 cells of Sb₂Te(0001) on 2 of CdS(11-20), with [1-100] along [1-100], in 97.2 Å² and 126 atoms; the film is strained by +4.4% and −3.9% in the plane and +0.1% along its normal", "values": {"electron_barrier_eV": 0.52, "hole_barrier_eV": 1.67, "work_of_separation_J_per_m2": 0.27, "shortest_distance_across_A": 3.09, "interface_dipole_eV": -0.57}, "standard_errors": {}, "definitions": {"electron_barrier_eV": "The substrate's conduction edge less the Fermi level.", "hole_barrier_eV": "The Fermi level less the substrate's valence edge.", "work_of_separation_J_per_m2": "The energy to part the interface into two relaxed slabs, with the film still strained.", "shortest_distance_across_A": "The shortest distance between an atom of the substrate and one of the film.", "interface_dipole_eV": "How far joining raises the film's levels against the substrate's, from where a common vacuum level puts them."}, "search": ["the learned potential PET-MAD, with D3's dispersion, relaxed 32 placings of 2 pairs of endings, and has a work of separation of 0.32 J/m² for this one", "CdS ends, before relaxing and in one cell of its face, in Cd₂S₂, Cd₂S₂ at 2.1 Å", "Sb₂Te ends, before relaxing and in one cell of its face, in Sb, Sb at 1.5 Å"], "other_endings": ["in the same DFT with Sb₂Te ending in Te, Sb at 1.7 Å, which ranks 0.04 J/m² behind: electron barrier 0.33 eV, hole barrier 1.86 eV, dipole −0.24 eV and work of separation 0.23 J/m², with a bare work function of 4.57 eV for Sb₂Te and Te–S nearest across (its joined cell's furthest atom, of Cd, moved 0.67 Å)"], "bonding": "shortest distance across 3.09 Å (Sb–Cd, the film's atom first); contacts within 1.17 times their covalent radii and 0.7 Å of both atoms' shortest: Sb–Cd 3.1 per nm² at 3.09–3.28 Å", "structure": {"cell_A": [[0.0, 7.187, 0.0], [-13.522, 0.0, 0.0], [0.0, 0.0, 48.0]], "symbols": "Cd Cd S S Cd Cd S S Cd Cd S S Cd Cd S S Cd Cd S S Cd Cd S S Cd Cd S S Cd Cd S S Cd Cd S S Cd Cd S S Cd Cd S S Cd Cd S S Cd Cd S S Cd Cd S S Cd Cd S S Cd Cd S S Cd Cd S S Cd Cd S S Te Sb Te Sb Te Sb Sb Sb Sb Te Sb Te Sb Te Sb Sb Sb Sb Te Sb Te Sb Te Sb Sb Sb Sb Te Sb Te Sb Te Sb Sb Sb Sb Te Sb Te Sb Te Sb Sb Sb Sb Te Sb Te Sb Te Sb Sb Sb Sb", "substrate_atoms": 72, "positions_from_the_learned_potential_A": [[-7.09, 4.38, 7.31], [-3.71, 2.8, 7.31], [-2.64, 4.92, 6.69], [-6.02, 2.27, 6.69], [-6.77, 1.17, 8.81], [-3.39, 6.02, 8.81], [-2.57, 1.24, 8.91], [-5.96, 5.95, 8.91], [-6.78, 4.77, 11.0], [-3.4, 2.42, 11.0], [-2.57, 4.81, 10.93], [-5.95, 2.37, 10.93], [-6.76, 1.2, 13.03], [-3.38, 5.99, 13.03], [-2.54, 1.2, 13.03], [-5.92, 5.99, 13.03], [-6.76, 4.79, 15.1], [-3.38, 2.4, 15.1], [-2.54, 4.79, 15.1], [-5.92, 2.4, 15.1], [-6.76, 1.2, 17.18], [-3.38, 5.99, 17.18], [-2.54, 1.2, 17.18], [-5.92, 5.99, 17.18], [-6.75, 4.8, 19.25], [-3.36, 2.37, 19.25], [-2.56, 4.78, 19.25], [-5.92, 2.41, 19.25], [-6.82, 1.22, 21.29], [-3.37, 5.96, 21.34], [-2.56, 1.18, 21.37], [-5.93, 6.02, 21.34], [-6.97, 4.75, 23.23], [-3.8, 2.61, 23.02], [-2.6, 4.74, 23.41], [-6.22, 2.37, 23.45], [-0.33, 4.38, 7.31], [-10.47, 2.8, 7.31], [-9.4, 4.92, 6.69], [-12.78, 2.27, 6.69], [-0.01, 1.17, 8.81], [-10.15, 6.02, 8.81], [-9.33, 1.24, 8.91], [-12.72, 5.95, 8.91], [-0.02, 4.77, 11.0], [-10.16, 2.42, 11.0], [-9.33, 4.81, 10.93], [-12.71, 2.37, 10.93], [-13.52, 1.2, 13.03], [-10.14, 5.99, 13.03], [-9.3, 1.2, 13.03], [-12.68, 5.99, 13.03], [-13.52, 4.79, 15.1], [-10.14, 2.4, 15.1], [-9.3, 4.79, 15.1], [-12.68, 2.4, 15.1], [-13.52, 1.2, 17.18], [-10.14, 5.99, 17.18], [-9.3, 1.2, 17.18], [-12.68, 5.99, 17.18], [-0.02, 4.76, 19.19], [-10.16, 2.44, 19.19], [-9.31, 4.82, 19.28], [-12.71, 2.37, 19.27], [-13.5, 1.12, 21.33], [-10.16, 6.03, 21.35], [-9.35, 1.25, 21.29], [-12.71, 5.91, 21.31], [-0.24, 4.28, 22.89], [-10.13, 2.75, 23.13], [-9.41, 5.09, 23.55], [-12.55, 2.21, 23.4], [-0.09, 4.61, 41.31], [-2.34, 3.49, 39.65], [-0.09, 2.38, 37.67], [-0.09, 4.91, 35.76], [-2.34, 3.75, 34.07], [-0.09, 2.46, 31.5], [-0.08, 4.94, 30.01], [-2.35, 3.87, 27.84], [-0.18, 2.69, 26.28], [-4.6, 4.61, 41.31], [-6.85, 3.49, 39.65], [-4.6, 2.38, 37.67], [-4.6, 4.91, 35.76], [-6.85, 3.75, 34.07], [-4.6, 2.46, 31.5], [-4.6, 4.91, 29.99], [-6.84, 3.79, 27.58], [-4.46, 2.68, 26.24], [-2.34, 1.02, 41.31], [-4.59, 7.09, 39.65], [-2.34, 5.98, 37.67], [-2.34, 1.32, 35.76], [-4.6, 0.16, 34.07], [-2.34, 6.05, 31.5], [-2.35, 1.33, 30.02], [-4.59, 0.21, 27.7], [-2.3, 6.28, 26.26], [-9.1, 4.61, 41.31], [-11.35, 3.49, 39.65], [-9.1, 2.38, 37.67], [-9.1, 4.91, 35.76], [-11.36, 3.75, 34.07], [-9.1, 2.46, 31.5], [-9.1, 4.9, 29.98], [-11.35, 3.81, 27.62], [-9.14, 2.6, 26.11], [-6.85, 1.02, 41.31], [-9.1, 7.09, 39.65], [-6.85, 5.98, 37.67], [-6.85, 1.32, 35.76], [-9.1, 0.16, 34.07], [-6.85, 6.05, 31.5], [-6.85, 1.31, 29.98], [-9.11, 0.15, 27.56], [-6.78, 6.24, 26.08], [-11.36, 1.02, 41.31], [-0.09, 7.09, 39.65], [-11.36, 5.98, 37.67], [-11.36, 1.32, 35.76], [-0.09, 0.16, 34.07], [-11.36, 6.05, 31.5], [-11.36, 1.32, 29.98], [-0.05, 0.22, 27.75], [-11.43, 6.26, 26.08]], "relaxed_positions_A": [[-7.09, 4.38, 7.31], [-3.71, 2.8, 7.31], [-2.64, 4.92, 6.69], [-6.02, 2.27, 6.69], [-6.77, 1.17, 8.81], [-3.39, 6.02, 8.81], [-2.57, 1.24, 8.91], [-5.96, 5.95, 8.91], [-6.78, 4.77, 11.0], [-3.4, 2.42, 11.0], [-2.57, 4.81, 10.93], [-5.95, 2.37, 10.93], [-6.76, 1.2, 13.03], [-3.38, 5.99, 13.03], [-2.54, 1.2, 13.03], [-5.92, 5.99, 13.03], [-6.76, 4.79, 15.1], [-3.38, 2.4, 15.1], [-2.54, 4.79, 15.1], [-5.92, 2.4, 15.1], [-6.76, 1.2, 17.18], [-3.38, 5.99, 17.18], [-2.54, 1.2, 17.18], [-5.92, 5.99, 17.18], [-6.76, 4.8, 19.26], [-3.36, 2.37, 19.26], [-2.56, 4.78, 19.24], [-5.9, 2.41, 19.23], [-6.81, 1.22, 21.28], [-3.37, 5.97, 21.34], [-2.55, 1.19, 21.37], [-5.92, 6.02, 21.32], [-6.96, 4.76, 23.24], [-3.8, 2.6, 23.06], [-2.58, 4.73, 23.37], [-6.23, 2.37, 23.43], [-0.33, 4.38, 7.31], [-10.47, 2.8, 7.31], [-9.4, 4.92, 6.69], [-12.78, 2.27, 6.69], [-0.01, 1.17, 8.81], [-10.15, 6.02, 8.81], [-9.33, 1.24, 8.91], [-12.72, 5.95, 8.91], [-0.02, 4.77, 11.0], [-10.16, 2.42, 11.0], [-9.33, 4.81, 10.93], [-12.71, 2.37, 10.93], [-13.52, 1.2, 13.03], [-10.14, 5.99, 13.03], [-9.3, 1.2, 13.03], [-12.68, 5.99, 13.03], [-13.52, 4.79, 15.1], [-10.14, 2.4, 15.1], [-9.3, 4.79, 15.1], [-12.68, 2.4, 15.1], [-13.52, 1.2, 17.18], [-10.14, 5.99, 17.18], [-9.3, 1.2, 17.18], [-12.68, 5.99, 17.18], [-0.03, 4.76, 19.19], [-10.17, 2.45, 19.21], [-9.31, 4.83, 19.27], [-12.71, 2.37, 19.25], [-13.5, 1.11, 21.34], [-10.16, 6.05, 21.35], [-9.34, 1.26, 21.26], [-12.71, 5.9, 21.29], [-0.21, 4.28, 22.91], [-10.09, 2.73, 23.16], [-9.41, 5.11, 23.53], [-12.52, 2.19, 23.37], [-0.09, 4.6, 41.37], [-2.34, 3.48, 39.7], [-0.09, 2.37, 37.73], [-0.09, 4.89, 35.81], [-2.35, 3.73, 34.13], [-0.09, 2.44, 31.56], [-0.09, 4.92, 30.06], [-2.34, 3.88, 27.88], [-0.21, 2.7, 26.28], [-4.6, 4.6, 41.37], [-6.85, 3.48, 39.7], [-4.6, 2.37, 37.73], [-4.6, 4.89, 35.81], [-6.85, 3.73, 34.13], [-4.6, 2.44, 31.56], [-4.6, 4.9, 30.05], [-6.84, 3.8, 27.58], [-4.44, 2.68, 26.28], [-2.35, 1.0, 41.37], [-4.6, 7.07, 39.7], [-2.35, 5.96, 37.73], [-2.35, 1.3, 35.81], [-4.6, 0.14, 34.13], [-2.35, 6.03, 31.56], [-2.35, 1.32, 30.05], [-4.58, 0.21, 27.74], [-2.3, 6.29, 26.27], [-9.11, 4.6, 41.37], [-11.36, 3.48, 39.7], [-9.11, 2.37, 37.73], [-9.11, 4.89, 35.81], [-11.36, 3.73, 34.13], [-9.11, 2.44, 31.56], [-9.11, 4.89, 30.04], [-11.37, 3.83, 27.62], [-9.14, 2.61, 26.11], [-6.85, 1.0, 41.37], [-9.1, 7.07, 39.7], [-6.85, 5.96, 37.73], [-6.85, 1.3, 35.81], [-9.11, 0.14, 34.13], [-6.85, 6.03, 31.56], [-6.85, 1.3, 30.04], [-9.13, 0.14, 27.55], [-6.77, 6.26, 26.07], [-11.36, 1.0, 41.37], [-0.09, 7.07, 39.7], [-11.36, 5.96, 37.73], [-11.36, 1.3, 35.81], [-0.09, 0.14, 34.13], [-11.36, 6.03, 31.56], [-11.36, 1.31, 30.04], [-0.05, 0.23, 27.77], [-11.44, 6.27, 26.05]], "largest_force_eV_per_A": 0.056}, "notes_on_the_results": {"warnings": ["Sb₂Te has few states at its Fermi level, which its faces, strain or doping can therefore move, and it's calculated without spin–orbit coupling."]}, "run_times": ["structure search with the learned potential PET-MAD and D3 (126 atoms): 145 s on 16 vCPUs (AMD EPYC).", "r²SCAN+rVV10 potentials and edges of a bulk crystal in our DFT code (4 atoms): 5 s on 16 vCPUs (Intel Xeon).", "HSE06 band edges of a bulk crystal in our DFT code (4 atoms): 23 s on 16 vCPUs (Intel Xeon).", "r²SCAN+rVV10 relaxation of a slab in our DFT code, 5 runs (54 to 126 atoms): 29 to 179 s each on 16 vCPUs (AMD EPYC, Intel Xeon).", "r²SCAN+rVV10 single point of a slab in our DFT code, 2 runs (126 atoms): 253 to 475 s each on 60 vCPUs (AMD EPYC).", "r²SCAN+rVV10 single point of a slab in our DFT code, 3 runs (54 to 72 atoms): 111 to 146 s each on 16 vCPUs (AMD EPYC, Intel Xeon)."]}